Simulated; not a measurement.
{"property": "segregation of a dopant, solute or vacancy to a planar fault", "host": "GaSb", "host_structure": "zinc-blende", "fault": "antiphase boundary on (1 1 0)", "guest": "interstitial He, neutral", "series": ["Interstitials at the antiphase boundary on (1 1 0) in zinc-blende GaSb"], "definition": "A segregation energy is that of the cell with the guest at a site, less that with it at the reference, 7.6 Å from the fault's middle. A negative one means that the fault binds the guest. The two elements change places across the boundary, so that as built like atoms bond, as many of each. The record is for this charge alone, which needn't be the stable one.", "method": "r²SCAN in VASP 6.6.1, with plane waves and PAW, in a fixed periodic cell of 128 sites, in which the faults lie 17 Å apart and the guest 10.6 Å from its images. The learned potential PET-MAD, which knows no charge, relaxed 30 starts, in the empty spheres and bonds near the fault and far from it. r²SCAN relaxed every atom from 9 starts, among them the potential's lowest forms, shaken and without symmetry. It took the PAW files Sb_GW, Ga and He, and our own optimiser moved the atoms. Any Bader charges are critic2's, on VASP's grid, and any moments are within the PAW spheres. The plane waves had a cutoff of 520 eV, with Gaussian smearing of 0.01 eV, and energies are taken to zero width. The k-mesh was 2×2×1, shifted off Γ. Each final structure was run with and without spin, unless it had closed shells and a gap of over 0.4 eV, and the lower state kept. HSE06 and PBEsol repeated the main sites as single points on r²SCAN's structures, at 520 and 520 eV. The structures were scaled by 0.999 for PBEsol, which brings the pure host to that functional's own volume. HSE06 began from r²SCAN's spin, at the one k-point (¼, ¼, ¼) and with a coarser grid for the orbitals, and its energies add r²SCAN's change from those to its own mesh and grid. There is no spin–orbit coupling, and no vibration or temperature. Neighbours are listed out to 3.24 Å, or to 1.22 times the nearest one's distance if that is more. The clean fault's and the perfect crystal's values are from smaller cells, with their own meshes and cutoffs.", "known_errors": "No segregation energy has been checked against a measurement. Wider or longer cells moved ten guests' energies by 0.003 eV (3%) on average, and at most by 0.019. A search with about three times the starts, and harder shakes, changed one of 32 cases drawn at random by over 0.01 eV: an interstitial H, by 0.08. None of those guests had a lone pair. Any checks and tests that are quoted were made in another program, our DFT code, on like cells. On 33 cases in semiconductors, the two programs' segregation energies differed on average by 0.005 eV (2%) in r²SCAN and 0.004 (2%) in HSE06, and at most by 0.04 of 1.5 eV.", "relaxation_volume_at_the_reference_from_the_cell's_pressure_r2SCAN_ang3": 3.8, "clean_fault_r2SCAN": {"energy_mJ_per_m2": 201, "expansion_along_the_normal_ang": 0.016}, "perfect_crystal_r2SCAN": {"space_group": "F-43m (216)", "unstrained_cell_to_which_the_indices_refer": {"a_ang": 6.133, "b_ang": 6.133, "c_ang": 6.133, "alpha": 90.0, "beta": 90.0, "gamma": 90.0}, "unstrained_gap_on_its_own_denser_mesh_eV": 0.44}, "structures_r2SCAN": {"about": "The atoms are those nearest the guest, in Å from it, with z along the fault's normal.", "cell_ang": [[8.673, -6.133, 0.0], [8.673, 6.133, 0.0], [0.0, 0.0, 34.724]], "at_a_height_of_1.12_ang": ["He 0.000 0.000 0.000", "Ga -2.198 -1.485 -0.130", "Ga 0.003 1.497 2.200", "Ga 2.205 -1.484 -0.130", "Sb 0.004 1.547 -2.328", "Ga -2.159 -0.037 -2.106", "Ga 2.169 -0.037 -2.107", "Sb 0.004 -3.029 0.050", "Sb -2.171 -0.054 2.148", "Sb 2.177 -0.053 2.148", "Sb 0.004 3.119 0.050"], "at_the_reference": ["He 0.000 0.000 0.000", "Ga -2.194 -1.557 -0.003", "Ga 0.006 1.555 2.202", "Ga 0.006 1.560 -2.204", "Ga 2.208 -1.557 -0.003", "Sb -2.166 -0.005 2.175", "Sb -2.165 0.000 -2.181", "Sb 0.007 3.074 0.001", "Sb 0.007 -3.076 0.002", "Sb 2.178 -0.005 2.175", "Sb 2.178 0.000 -2.180"]}, "run_times": ["r²SCAN relaxation of the perfect crystal, in VASP (2 atoms): 129 s on 16 vCPUs (AMD EPYC).", "a search of a boundary's structures on the learned potential PET-MAD (32 atoms): 47 s on 16 vCPUs (AMD EPYC).", "r²SCAN relaxation of a fault, with single points of it and of the perfect crystal, in VASP (32 atoms): 2,581 s on 32 vCPUs (AMD EPYC).", "a search of a guest's sites and forms on the learned potential PET-MAD (128 atoms): 99 s on 16 vCPUs (Intel Xeon).", "r²SCAN runs of the wide cell without a guest, in VASP, 2 runs (128 atoms): 697 to 2,312 s each on 32 vCPUs (AMD EPYC).", "r²SCAN relaxation and single point of a guest at one site, in VASP, 9 runs (129 atoms): 1,514 to 2,310 s each on 32 vCPUs (AMD EPYC).", "HSE06 single points on r²SCAN's structures, in VASP, 3 runs (129 atoms): 1,493 to 2,074 s each on 32 vCPUs (AMD EPYC).", "PBEsol search for the perfect crystal's volume, in VASP (2 atoms): 32 s on 16 vCPUs (AMD EPYC).", "PBEsol single points on r²SCAN's structures, in VASP, 3 runs (129 atoms): 304 to 362 s each on 32 vCPUs (AMD EPYC, Intel Xeon)."]}